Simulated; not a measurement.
{"material": "amorphous La₅₁Al₂₉Si₂₀ oxide", "family": "silicate, aluminate and oxynitride glasses", "design": {"Al": 29, "Mg": 0, "Sr": 0, "La": 51, "Y": 0, "Sc": 0, "Ta": 0, "Ti": 0, "nitrogen": 0}, "nominal_atomic_percent": {"La": 19.61, "Al": 11.15, "Si": 7.69, "O": 61.54}, "method": "One small cell of this glass, which a learned potential quenched from the melt. r²SCAN in the DFT code relaxed the atoms without spin, in a cell whose volume the potential had set, and HSE06 was run on the result. A gap lies between a cell's highest filled and lowest empty levels at Γ, so tail and defect states count. The formation energy is from the elements' crystals and O₂ and N₂ molecules, with no correction. The quench is many orders of magnitude faster than any real melt's, and the glass has no hydrogen or pores, so a deposited film may be denser or lighter. This composition may crystallise or unmix when it is really melted.", "check_against_measurements": "None of these values has been checked against measurements.", "atoms_in_the_cell": {"Al": 8, "La": 16, "O": 48, "Si": 6}, "shows_crystalline_order": false, "formation_energy_ev_per_atom": -3.407, "r2scan_gap_ev": 4.253, "hse06_gap_ev": 5.314, "relaxation": {"converged": true, "steps": 6, "energy_change_ev": -0.115, "largest_force_left_ev_per_angstrom": 0.062}, "structure_from_the_learned_potential": {"cubic_cell_side_angstrom": 10.519, "positions_angstrom": {"Al": [[7.668, 4.46, 6.987], [4.04, 8.452, 0.264], [2.161, 4.604, 9.819], [8.81, 5.352, 3.892], [7.593, 1.351, 5.708], [1.185, 5.822, 5.397], [3.42, 4.251, 3.507], [3.012, 1.737, 8.688]], "La": [[5.867, 9.338, 3.458], [1.917, 8.768, 6.501], [2.622, 1.712, 1.454], [6.075, 3.017, 9.264], [6.725, 6.66, 9.419], [8.982, 0.751, 8.789], [0.176, 2.701, 3.955], [5.685, 9.782, 7.699], [8.348, 8.008, 5.752], [6.621, 2.775, 3.034], [9.2, 10.268, 2.19], [4.719, 5.992, 5.861], [10.212, 6.625, 8.649], [3.806, 1.549, 5.485], [1.485, 6.861, 2.242], [9.524, 4.031, 0.541]], "O": [[0.531, 2.809, 1.678], [8.043, 5.284, 5.476], [2.605, 2.73, 3.671], [1.009, 5.553, 0.248], [6.051, 1.112, 4.803], [3.588, 4.486, 1.78], [6.603, 0.337, 9.747], [7.959, 6.651, 3.111], [5.134, 1.952, 0.797], [3.861, 9.919, 6.426], [8.068, 9.419, 4.016], [4.274, 7.014, 1.313], [4.872, 8.209, 9.262], [6.904, 0.606, 1.982], [8.543, 5.023, 8.429], [7.857, 10.5, 6.799], [0.987, 0.298, 2.681], [8.622, 1.73, 4.325], [3.525, 0.062, 3.436], [8.619, 6.339, 0.433], [4.947, 4.026, 4.341], [1.544, 0.362, 5.194], [1.825, 8.543, 3.966], [0.783, 4.118, 5.92], [0.034, 5.613, 3.907], [4.809, 9.842, 1.044], [0.061, 7.041, 6.273], [6.043, 5.045, 7.599], [2.591, 5.636, 4.133], [3.698, 5.432, 9.821], [2.689, 2.928, 9.932], [2.585, 6.525, 6.491], [2.398, 0.3, 9.472], [10.51, 10.355, 10.515], [10.268, 2.283, 7.703], [1.072, 4.52, 8.434], [0.845, 8.791, 8.639], [4.642, 1.562, 8.094], [2.257, 8.703, 0.403], [2.301, 2.463, 7.254], [7.407, 8.528, 1.362], [5.94, 7.933, 5.538], [7.429, 2.706, 6.888], [8.141, 7.921, 8.148], [8.592, 3.98, 2.806], [9.946, 8.003, 1.958], [8.172, 2.46, 10.155], [5.938, 4.922, 0.529]], "Si": [[5.899, 0.495, 0.682], [1.977, 10.152, 3.789], [4.424, 5.459, 0.769], [0.904, 3.319, 7.335], [8.455, 7.353, 1.719], [1.336, 9.655, 9.931]]}}, "structure_relaxed_by_dft": {"cubic_cell_side_angstrom": 10.519, "positions_angstrom": {"Al": [[7.706, 4.429, 7.023], [4.032, 8.442, 0.216], [2.169, 4.609, 9.823], [8.807, 5.359, 3.892], [7.583, 1.328, 5.729], [1.205, 5.844, 5.396], [3.409, 4.253, 3.488], [3.003, 1.759, 8.68]], "La": [[5.845, 9.355, 3.501], [1.973, 8.76, 6.547], [2.541, 1.676, 1.475], [6.073, 3.023, 9.274], [6.752, 6.679, 9.453], [8.997, 0.812, 8.766], [0.136, 2.714, 3.96], [5.693, 9.795, 7.709], [8.363, 8.006, 5.725], [6.637, 2.78, 3.056], [9.163, 10.283, 2.159], [4.761, 5.966, 5.874], [10.193, 6.637, 8.645], [3.774, 1.549, 5.485], [1.487, 6.886, 2.252], [9.522, 4.04, 0.517]], "O": [[0.491, 2.782, 1.703], [8.08, 5.216, 5.489], [2.582, 2.735, 3.656], [1.032, 5.546, 0.277], [6.029, 1.098, 4.841], [3.565, 4.485, 1.761], [6.599, 0.32, 9.756], [7.972, 6.688, 3.14], [5.085, 1.924, 0.771], [3.929, 9.891, 6.366], [8.041, 9.451, 3.992], [4.26, 6.991, 1.255], [4.855, 8.205, 9.212], [6.866, 0.603, 1.979], [8.55, 4.96, 8.503], [7.896, 10.47, 6.796], [0.908, 0.314, 2.778], [8.572, 1.759, 4.335], [3.464, 0.081, 3.421], [8.636, 6.32, 0.476], [4.944, 4.025, 4.321], [1.557, 0.356, 5.267], [1.821, 8.555, 4.001], [0.793, 4.132, 5.899], [0.03, 5.645, 3.898], [4.798, 9.815, 1.018], [0.075, 7.03, 6.302], [6.08, 5.037, 7.603], [2.592, 5.645, 4.106], [3.75, 5.349, 9.789], [2.589, 2.897, 9.947], [2.631, 6.531, 6.458], [2.422, 0.259, 9.355], [0.048, 10.43, 10.515], [10.314, 2.344, 7.725], [1.119, 4.594, 8.4], [0.798, 8.799, 8.636], [4.638, 1.586, 8.09], [2.25, 8.721, 0.374], [2.336, 2.52, 7.24], [7.414, 8.508, 1.308], [5.991, 7.915, 5.501], [7.454, 2.66, 6.96], [8.134, 7.875, 8.121], [8.595, 3.991, 2.798], [9.94, 8.034, 1.97], [8.175, 2.436, 10.181], [5.949, 4.891, 0.56]], "Si": [[5.867, 0.483, 0.676], [1.938, 10.164, 3.84], [4.429, 5.421, 0.75], [0.943, 3.376, 7.329], [8.459, 7.358, 1.73], [1.339, 9.674, 9.891]]}}, "run_times": ["a learned potential's quench at 7 K/ps in LAMMPS, 4 melts to a run, 4 runs (398 to 403 atoms): 3,781 to 4,160 s each on 4 vCPUs (AMD EPYC).", "a learned potential's quench of 6 small cells in LAMMPS (78 atoms): 319 s on 4 vCPUs (AMD EPYC).", "r²SCAN relaxation, 6 runs (78 atoms): 37 to 104 s each on 16 vCPUs (AMD EPYC, Intel Xeon).", "r²SCAN single point, 6 runs (78 atoms): 8 to 16 s each on 16 vCPUs (AMD EPYC, Intel Xeon).", "HSE06 single point, 6 runs (78 atoms): 16 to 53 s each on 16 vCPUs (AMD EPYC, Intel Xeon)."]}